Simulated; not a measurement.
{"formula": "Mo13Mn3", "space_group": "Amm2", "property": "Bader charges", "method": {"name": "r²SCAN, with Bader's analysis of the density", "program": "our DFT code", "known_error": "In our tests on over 100 crystals, our DFT code's and VASP's mean charges of an element differed by 0.01 e in the median, and by about 0.3 e at most, in perchlorates, where our DFT code's match a calculation with all the electrons."}, "notes": ["Sites are numbered by element in the order of the structure's list, and are given only where an element's atoms differ by 0.05 e or more.", "A Bader charge is not an oxidation state: in a salt it's usually smaller, and in an alloy it also counts how the atoms share the space.", "Our own script averages the atoms' charges, and gives any maximum of the density on a bond between two like atoms of a non-metal or metalloid to those atoms.", "Electrons between the atoms, as in an electride, count as an atom's unless the density has a maximum there.", "The remaining notes are on the crystal's structure and ground state.", "r²SCAN can give a metal moments that are too large, or that the real one lacks, and can choose the wrong order."], "structure": {"cell": {"a": 6.292, "b": 8.844, "c": 8.8}, "sites": [["Mo", "2a", 0, 0, 0], ["Mo", "2a", 0, 0, 0.4955], ["Mo", "2b", 0.5, 0, 0.4982], ["Mo", "4c", 0.2498, 0, 0.2489], ["Mo", "4d", 0, 0.2501, 0.2477], ["Mo", "4e", 0.5, 0.2468, 0.2476], ["Mo", "8f", 0.2491, 0.2485, 0.4989], ["Mn", "2b", 0.5, 0, -0.0059], ["Mn", "4c", 0.2477, 0, 0.7482]], "relaxed_in": "r²SCAN", "starting_structure": "a guess, made by putting other elements into a known structure and scaling its cell"}, "values": {"mean_charges_e": {"Mo": -0.04, "Mn": 0.16}, "charges_of_unlike_sites_e": {"Mo1": -0.08, "Mo2": -0.02, "Mo3": -0.02, "Mo4": 0.02, "Mo5": -0.02, "Mo6": -0.08, "Mo7": -0.05}, "mean_basin_volumes_Å3": {"Mo": 15.9, "Mn": 12.7}}, "ground_state": {"method": "r²SCAN", "program": "our DFT code", "energy_above_hull_meV_per_atom": 72, "magnetic_order": "ferrimagnetic"}, "run_times": {"this_property": ["Our DFT code, r²SCAN single point with Bader charges (16 atoms, 360 k-points, spin-polarised): 2.0 min on 16 vCPUs (Intel Xeon)."]}}